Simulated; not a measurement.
{"formula": "SeS", "space_group": "P1", "property": "orbital make-up of the electronic states", "method": {"name": "r²SCAN+rVV10, with Löwdin's projections of the states", "program": "our DFT code", "known_error": "In our tests on 61 crystals, our DFT code and VASP agreed within 0.05 eV on a centre and 1 point on a share nine times in ten, but another choice of orbitals often changes a share by 10 to 60% of itself, and typically moves a centre by 0.1 eV, or by 0.3 for an early metal's d and 0.7 for a metal's p."}, "notes": ["Our DFT code projects the states on free atoms' orbitals, made orthogonal by Löwdin's method, and our own script averages over energy, so counts and shares are approximate.", "A shell's centre is the mean energy of the middle 80% of its filled states, over all its element's atoms, and its marks are the means around their 10% and 90% points. Its count includes its share of the bonds, so a formally empty shell has one too.", "Energies are from the valence-band top, and states are counted down to −17 eV. A shell may have gaps between its marks, so its centre is a mean and needn't be a level. Weight in a distant band can pull a mark far out, and the centre too.", "The shares of the highest filled and the lowest empty state are means over any states that are degenerate with them. Those within 0.3 eV can differ, since a flatter band nearby can outweigh that state.", "The rest of the states lies in shells that aren't named, such as most elements' outer s, or in no orbital, as between the atoms.", "These states are calculated without spin–orbit coupling, which would split Se 4p.", "The remaining notes are on the crystal's structure and ground state.", "The gap in r²SCAN+rVV10 is typically 20 to 30% too narrow, by our tests."], "structure": {"cell": {"a": 4.273, "b": 4.34, "c": 9.434, "alpha": 89.98, "beta": 90.27, "gamma": 118.15}, "sites": [["Se", "1a", 0, 0, 0], ["Se", "1a", 0.0042, 0.0058, 0.5108], ["Se", "1a", 0.7728, 0.2282, 0.1783], ["S", "1a", 0.5772, 0.8123, 0.8314], ["S", "1a", 0.5829, 0.811, 0.3437], ["S", "1a", 0.7697, 0.1977, 0.6795]], "relaxed_in": "r²SCAN+rVV10", "starting_structure": "a guess, made by putting other elements into another crystal's structure, and relaxing or resizing it with learned potentials"}, "values": {"filled_shells": {"Se 4p": {"electrons_per_atom": 4.0, "centre_eV": -3.27, "lower_mark_eV": -8.1, "upper_mark_eV": -0.8}, "S 3p": {"electrons_per_atom": 4.2, "centre_eV": -3.71, "lower_mark_eV": -8.7, "upper_mark_eV": -1.0}}, "shares_within_0.3_eV_of_the_valence_band_top_percent": {"S 3p": 49, "Se 4p": 43, "the rest": 7}, "shares_within_0.3_eV_of_the_conduction_band_bottom_percent": {"Se 4p": 57, "S 3p": 27, "the rest": 15}, "shares_of_the_highest_filled_state_percent": {"S 3p": 70, "Se 4p": 22, "the rest": 8}, "shares_of_the_lowest_empty_state_percent": {"Se 4p": 50, "S 3p": 30, "the rest": 20}}, "ground_state": {"method": "r²SCAN+rVV10", "program": "our DFT code", "energy_above_hull_meV_per_atom": 42, "magnetic_order": "none"}, "run_times": {"this_property": ["Our DFT code, r²SCAN+rVV10 single point with density of states (6 atoms, 147 k-points, 1,350-point k-mesh for the density of states): 34 s on 16 vCPUs (AMD EPYC)."]}}